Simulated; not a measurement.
{"material": "Cmcm Gd₃NbO₇(100) on R-3 ZnTiO₃(10-14)", "family": "junctions of semiconductors and insulators", "design": {"substrate": "ZnTiO3", "film": "Gd3NbO7", "fit": 1}, "method": "One abrupt interface between two stoichiometric slabs in vacuum, at 0 K, with the film strained to the substrate. Indices are on the axes of each space group's standard setting. Each crystal was relaxed beforehand in r²SCAN+rVV10 in VASP. The learned potential PET-MAD ranked its faces and endings, and with D3 chose the arrangement, and but for magnetic metals and some other magnets set the film's thinning and inner displacements and each slab's far face, which DFT holds as they are. r²SCAN+rVV10 in our DFT code (PAW, 480 eV, dipole correction) relaxed up to 6 Å on each side of the interface, and the same atoms of each slab alone, for up to three pairs of endings. The values are those of the pair with the highest work of separation less the cost of its two cuts, which is the potential's less what the bare slabs gain in DFT. Band edges are those of the unstrained bulk crystals in HSE06, plus any spin–orbit shift from r²SCAN in VASP, lined up by the atoms' potentials in each slab's middle, and followed to the interface along any field there.", "check_against_measurements": {"summary": "The valence offsets were compared with published measurements on 103 pairs, whatever face was measured, and the conduction offsets on 40, many of them derived from measured gaps. They were 0.91 and 0.93 eV off (root mean square). Half of the valence offsets were within 0.38 eV, but 19 missed by over 1 eV, and the worst by 3.9 eV. Sorted afterwards, those with a face that is said to be made neutral by a partly filled plane, or with a warning of a field, did no better than predicting no change, and those with a gap of over 6 eV were about 1.2 eV off. The work and the dipole are unchecked. About a fifth of the library was added after this comparison: most of its magnets, ordered alloys and semimetals, every crystal of over 24 atoms, and those with Pr, Nd or a noble gas.", "properties": {"valence offset": {"bar": "missed, with a mean error in a change of 0.92 eV, against a bar of 0.35 and 1.76 for predicting no change", "least_change_taken_as_resolved": "0.95 eV"}, "conduction offset": {"bar": "missed, with a mean error in a change of 0.70 eV, against a bar of 0.35 and 1.42 for predicting no change", "least_change_taken_as_resolved": "0.95 eV"}}}, "known_limit": "Where our DFT code holds a lanthanide's 4f shell in the core, it uses pslibrary's PAW files with an added f projector. That projector was set by agreement with VASP, so a repeat in VASP isn't wholly independent. Our DFT code often warns that a k-mesh, which is shifted off Γ, lacks the crystal's symmetry. For 107 bulk crystals with that warning, the HSE06 gaps were within 0.1 eV of VASP's. Its effect on the slabs is untested.", "warnings": ["The 4f electrons of Gd are held in the core, as for a trivalent atom, by pslibrary's PAW files with an added f projector that was set by agreement with VASP.", "Nothing tests how far the two crystals would react in time, or whether this interface could be grown. Other faces, endings or oxygen contents can give very different values."], "caution": "Some of these results are doubtful; see the notes after them.", "substrate": {"formula": "ZnTiO3", "space_group": "R-3", "lattice_lengths_A": [5.069, 5.069, 13.822], "face": "(10-14)", "cells_in_the_ending": 1, "outer_planes_before_relaxing": "O, O₂ at 0.7 Å, ZnTi at 1.1 Å, ZnTi at 1.5 Å (the cut goes through a plane of O₂, and leaves it partly filled, with O)", "on_the_relaxed_bare_face": "each element's outermost atom lies at a depth of 0.0 Å for O, 1.0 Å for Ti and 1.1 Å for Zn", "hse06_gap_eV": 4.76, "r2scan_rvv10_gap_without_spin_orbit_coupling_eV": 3.45, "spin_orbit_coupling_included": true, "bare_ionisation_energy_eV": 8.35, "bare_electron_affinity_eV": 3.59}, "film": {"formula": "Gd3NbO7", "space_group": "Cmcm", "lattice_lengths_A": [7.429, 10.543, 7.512], "face": "(100)", "cells_in_the_ending": 1, "outer_planes_before_relaxing": "O, Gd₂O₃ at 0.7 Å, Gd₂Nb₂O₆ at 2.3 Å (the cut goes through a plane of Gd₂O₄, and leaves it partly filled, with O)", "on_the_relaxed_bare_face": "each element's outermost atom lies at a depth of 0.0 Å for O, 0.3 Å for Gd and 2.1 Å for Nb", "note": "The lattice lengths are the unstrained crystal's, and the bare levels the strained film's.", "hse06_gap_eV": 4.26, "r2scan_rvv10_gap_without_spin_orbit_coupling_eV": 3.24, "spin_orbit_coupling_included": true, "bare_ionisation_energy_eV": 5.3, "bare_electron_affinity_eV": 1.04}, "fit": "1 cell of Gd₃NbO₇(100) on 2 of ZnTiO₃(10-14), with [001] along [20-2-1], in 75.5 Å² and 250 atoms; the film is strained by −0.8% and −3.8% in the plane and +3.3% along its normal", "values": {"valence_offset_eV": 1.0, "conduction_offset_eV": 0.5, "work_of_separation_J_per_m2": 1.58, "shortest_distance_across_A": 1.9, "interface_dipole_eV": -2.05, "alignment": "staggered (type II), with the lower conduction edge in ZnTiO₃ and the higher valence edge in Gd₃NbO₇"}, "standard_errors": {}, "definitions": {"valence_offset_eV": "The film's valence edge less the substrate's.", "conduction_offset_eV": "The film's conduction edge less the substrate's.", "work_of_separation_J_per_m2": "The energy to part the interface into two relaxed slabs, with the film still strained.", "shortest_distance_across_A": "The shortest distance between an atom of the substrate and one of the film.", "interface_dipole_eV": "How far joining raises the film's levels against the substrate's, from where a common vacuum level puts them."}, "search": ["the learned potential PET-MAD, with D3's dispersion, relaxed 80 placings of 3 pairs of endings, and has a work of separation of 1.66 J/m² for this one", "ZnTiO₃ ends, before relaxing and in one cell of its face, in O, O₂ at 0.7 Å, ZnTi at 1.1 Å, ZnTi at 1.5 Å (the cut goes through a plane of O₂, and leaves it partly filled, with O)", "Gd₃NbO₇ ends, before relaxing and in one cell of its face, in O, Gd₂O₃ at 0.7 Å, Gd₂Nb₂O₆ at 2.3 Å (the cut goes through a plane of Gd₂O₄, and leaves it partly filled, with O)", "the potential has no spin, and was given Y in place of Gd"], "other_endings": ["in the same DFT with Gd₃NbO₇ ending in Gd₂O₄, Gd₂Nb₂O₆ at 1.7 Å (the cut goes through a plane of Gd₄O₄, and leaves it partly filled, with Gd₂O₄), which ranks 0.46 J/m² behind: valence offset +1.50 eV, conduction offset +1.00 eV, dipole −2.52 eV and work of separation 1.10 J/m², with a bare ionisation energy of 4.32 eV for Gd₃NbO₇ and O–Ti nearest across (its joined cell's furthest atom, of Zn, moved 1.09 Å)", "in the same DFT with Gd₃NbO₇ ending in Gd₂, O₄ at 0.5 Å, Gd₂Nb₂O₆ at 2.0 Å (the cut goes through a plane of Gd₄O₄, and leaves it partly filled, with Gd₂), which ranks 0.60 J/m² behind: valence offset +1.31 eV, conduction offset +0.81 eV, dipole −1.78 eV and work of separation 1.06 J/m², with a bare ionisation energy of 5.25 eV for Gd₃NbO₇ and O–Ti nearest across (its joined cell's furthest atom, of O, moved 1.28 Å; less sure, for a rearranged joined cell and a rearranged bare slab)"], "bonding": "shortest distance across 1.90 Å (O–Zn, the film's atom first); contacts within 1.17 times their covalent radii and 0.7 Å of both atoms' shortest: O–Zn 2.6 per nm² at 1.90–1.99 Å, O–Ti 1.3 per nm² at 1.96 Å, Gd–O 7.9 per nm² at 2.30–2.96 Å, Gd–Zn 1.3 per nm² at 2.97 Å", "structure": {"cell_A": [[0.0, 7.449, 0.0], [-10.139, 0.0, 0.0], [0.0, 0.0, 51.84]], "symbols": "O O O Ti Zn Zn Ti O O O O O O Ti Zn Zn Ti O O O O O O Ti Zn Zn Ti O O O O O O Ti Zn Zn Ti O O O O O O Ti Zn Zn Ti O O O O O O Ti Zn Zn Ti O O O O O O Ti Zn Zn Ti O O O O O O Ti Zn Zn Ti O O O O O O Ti Zn Zn Ti O O O O O O Ti Zn Zn Ti O O O O O O Ti Zn Zn Ti O O O O O O Ti Zn Zn Ti O O O O O O Ti Zn Zn Ti O O O O O O Ti Zn Zn Ti O O O O Gd Gd O O O Gd Gd Nb Nb O O O O O O O O O O Gd Gd Gd Gd O O O O Gd Gd Nb Nb O O O O O O O O O O Gd Gd Gd Gd O O O O Gd Gd Nb Nb O O O O O O O O O O Gd Gd Gd Gd O O O O Gd Gd Nb Nb O O O O O O O O O O Gd Gd Gd Gd O O O O Gd Gd Nb Nb O O O O O O O O O Gd Gd O", "substrate_atoms": 140, "positions_from_the_learned_potential_A": [[-1.58, 0.07, 6.58], [-0.71, 4.83, 7.27], [-4.32, 1.16, 7.27], [-5.32, 6.61, 7.54], [-5.19, 2.86, 7.74], [-2.48, 4.57, 8.13], [-2.69, 0.66, 7.88], [-3.49, 6.26, 8.09], [-1.97, 2.45, 8.28], [-1.08, 7.14, 9.08], [-4.1, 3.59, 9.24], [-3.29, 0.89, 9.95], [-1.72, 4.52, 10.06], [-2.57, 2.58, 10.25], [-2.56, 6.35, 10.37], [-5.11, 0.45, 10.63], [-5.09, 4.13, 10.74], [-0.88, 2.24, 10.96], [-4.37, 5.84, 11.04], [-3.54, 3.18, 11.76], [-1.55, 7.0, 11.96], [-0.7, 4.36, 12.67], [-4.22, 0.5, 12.71], [-5.07, 6.08, 12.98], [-5.07, 2.29, 13.06], [-2.53, 3.91, 13.37], [-2.53, 0.12, 13.45], [-3.39, 5.7, 13.72], [-1.83, 1.84, 13.76], [-0.98, 6.65, 14.47], [-4.09, 3.0, 14.67], [-3.23, 0.36, 15.39], [-1.68, 3.95, 15.42], [-2.53, 2.08, 15.7], [-2.53, 5.74, 15.77], [-5.07, 7.36, 16.09], [-5.07, 3.57, 16.16], [-0.85, 1.7, 16.44], [-4.37, 5.29, 16.47], [-3.52, 2.65, 17.19], [-1.55, 6.45, 17.39], [-0.7, 3.81, 18.1], [-4.22, 7.4, 18.14], [-5.07, 5.53, 18.41], [-5.07, 1.74, 18.49], [-2.53, 3.36, 18.8], [-2.53, 7.02, 18.88], [-3.39, 5.15, 19.15], [-1.83, 1.29, 19.19], [-1.0, 6.08, 19.89], [-4.09, 2.44, 20.15], [-3.24, 7.26, 20.83], [-1.64, 3.41, 20.84], [-2.54, 1.52, 21.13], [-2.54, 5.18, 21.16], [-5.08, 6.88, 21.51], [-5.02, 2.94, 21.73], [-0.8, 1.11, 21.74], [-4.32, 4.73, 21.89], [-3.39, 2.12, 22.63], [-1.41, 5.89, 22.72], [-0.67, 3.18, 23.58], [-4.0, 6.92, 23.72], [-4.89, 5.12, 23.75], [-4.81, 0.86, 24.78], [-2.52, 2.76, 24.36], [-2.23, 6.34, 24.23], [-3.28, 4.65, 24.6], [-1.51, 0.59, 24.71], [-0.85, 5.51, 25.32], [-6.65, 0.07, 6.58], [-5.78, 4.83, 7.27], [-9.39, 1.16, 7.27], [-0.25, 6.61, 7.54], [-0.13, 2.86, 7.74], [-7.55, 4.57, 8.13], [-7.76, 0.66, 7.88], [-8.56, 6.26, 8.09], [-7.04, 2.45, 8.28], [-6.15, 7.14, 9.08], [-9.17, 3.59, 9.24], [-8.35, 0.89, 9.95], [-6.78, 4.52, 10.06], [-7.64, 2.58, 10.25], [-7.63, 6.35, 10.37], [-0.04, 0.45, 10.63], [-0.02, 4.13, 10.74], [-5.95, 2.24, 10.96], [-9.44, 5.84, 11.04], [-8.61, 3.18, 11.76], [-6.62, 7.0, 11.96], [-5.77, 4.36, 12.67], [-9.29, 0.5, 12.71], [-10.14, 6.08, 12.98], [-10.14, 2.29, 13.06], [-7.6, 3.91, 13.37], [-7.6, 0.12, 13.45], [-8.46, 5.7, 13.72], [-6.9, 1.84, 13.76], [-6.05, 6.65, 14.47], [-9.16, 3.0, 14.67], [-8.3, 0.36, 15.39], [-6.75, 3.95, 15.42], [-7.6, 2.08, 15.7], [-7.6, 5.74, 15.77], [-10.14, 7.36, 16.09], [-10.14, 3.57, 16.16], [-5.92, 1.7, 16.44], [-9.44, 5.29, 16.47], [-8.59, 2.65, 17.19], [-6.62, 6.45, 17.39], [-5.77, 3.81, 18.1], [-9.29, 7.4, 18.14], [-10.14, 5.53, 18.41], [-10.14, 1.74, 18.49], [-7.6, 3.36, 18.8], [-7.6, 7.02, 18.88], [-8.46, 5.15, 19.15], [-6.9, 1.29, 19.19], [-6.04, 6.11, 19.91], [-9.13, 2.49, 20.08], [-8.29, 7.25, 20.83], [-6.71, 3.4, 20.97], [-7.56, 1.53, 21.09], [-7.5, 5.2, 21.28], [-10.09, 6.72, 21.44], [-10.12, 3.05, 21.55], [-5.92, 1.17, 21.84], [-9.35, 4.72, 21.95], [-8.61, 2.01, 22.59], [-6.5, 5.96, 22.84], [-5.6, 3.3, 23.73], [-9.12, 6.81, 23.88], [-9.87, 4.82, 23.95], [-0.02, 1.13, 23.57], [-7.44, 2.56, 24.04], [-7.35, 6.5, 24.5], [-8.29, 4.26, 24.5], [-6.74, 0.76, 24.56], [-5.84, 5.53, 25.31], [-2.26, 5.85, 45.26], [-0.5, 6.75, 45.0], [-6.03, 3.89, 44.87], [-9.4, 5.18, 44.26], [-6.7, 5.88, 44.63], [-7.26, 2.11, 44.87], [-2.88, 2.0, 42.83], [-3.02, 5.71, 43.25], [-7.88, 1.94, 43.09], [-7.96, 5.8, 43.21], [-4.5, 3.77, 43.5], [-1.37, 0.3, 43.38], [-7.29, 3.87, 43.04], [-8.71, 0.19, 43.39], [-1.83, 3.9, 42.88], [-4.12, 0.2, 43.0], [-6.68, 5.96, 41.68], [-6.67, 1.71, 41.71], [-9.17, 5.67, 41.55], [-9.29, 2.32, 41.88], [-5.63, 3.93, 41.43], [-0.16, 0.18, 41.49], [-5.19, 0.07, 41.17], [-0.52, 4.04, 41.22], [-4.15, 5.43, 40.89], [-4.16, 2.32, 40.91], [-1.64, 6.12, 40.89], [-1.62, 1.75, 40.88], [-7.96, 2.05, 39.43], [-7.96, 5.77, 39.43], [-2.88, 2.04, 39.43], [-2.88, 5.77, 39.43], [-9.36, 3.94, 39.43], [-6.55, 0.15, 39.43], [-2.19, 3.9, 39.43], [-3.58, 0.19, 39.43], [-6.62, 3.9, 39.43], [-9.29, 0.2, 39.43], [-1.61, 6.0, 37.95], [-1.61, 1.77, 37.95], [-4.16, 5.54, 37.95], [-4.15, 2.32, 37.95], [-0.54, 3.9, 37.65], [-5.23, 0.19, 37.66], [-0.16, 0.19, 37.37], [-5.61, 3.9, 37.37], [-9.23, 5.54, 37.08], [-9.22, 2.32, 37.08], [-6.68, 6.0, 37.08], [-6.69, 1.77, 37.08], [-2.89, 2.05, 35.59], [-2.89, 5.77, 35.59], [-7.95, 2.04, 35.6], [-7.95, 5.77, 35.59], [-4.29, 3.94, 35.59], [-1.48, 0.15, 35.59], [-7.26, 3.9, 35.6], [-8.65, 0.19, 35.59], [-1.55, 3.9, 35.6], [-4.23, 0.2, 35.6], [-6.68, 6.0, 34.11], [-6.68, 1.77, 34.11], [-9.23, 5.54, 34.11], [-9.22, 2.32, 34.11], [-5.61, 3.9, 33.81], [-0.16, 0.19, 33.82], [-5.23, 0.19, 33.53], [-0.54, 3.9, 33.54], [-4.16, 5.54, 33.24], [-4.15, 2.32, 33.24], [-1.61, 6.0, 33.24], [-1.62, 1.77, 33.25], [-7.97, 2.07, 31.63], [-7.9, 5.78, 32.07], [-2.91, 2.06, 31.77], [-2.9, 5.8, 31.8], [-9.35, 4.03, 31.76], [-6.58, 0.16, 31.85], [-2.21, 3.9, 31.79], [-3.63, 0.19, 31.76], [-6.61, 3.93, 31.84], [-9.3, 0.12, 31.78], [-1.61, 6.01, 30.31], [-1.61, 1.69, 30.37], [-4.17, 5.44, 30.35], [-4.12, 2.31, 30.24], [-0.61, 3.78, 30.01], [-5.34, 0.25, 30.0], [-0.17, 0.18, 29.76], [-5.65, 3.87, 29.76], [-9.59, 5.36, 28.84], [-9.23, 2.3, 29.52], [-6.84, 5.93, 29.61], [-6.76, 1.93, 29.73], [-2.96, 1.92, 28.03], [-2.89, 5.68, 28.38], [-7.99, 2.0, 27.91], [-7.99, 5.71, 28.12], [-4.41, 4.03, 27.92], [-1.41, 0.13, 27.84], [-7.25, 3.95, 27.81], [-8.58, 0.17, 28.32], [-1.79, 3.75, 28.25], [-4.11, 0.04, 28.28], [-6.38, 1.64, 27.08], [-8.15, 6.24, 26.29], [-9.11, 1.97, 26.41], [-5.48, 3.48, 26.24], [-10.1, 7.44, 26.29], [-3.74, 2.07, 25.78]], "relaxed_positions_A": [[-1.58, 0.07, 6.58], [-0.71, 4.83, 7.27], [-4.32, 1.16, 7.27], [-5.32, 6.61, 7.54], [-5.19, 2.86, 7.74], [-2.48, 4.57, 8.13], [-2.69, 0.66, 7.88], [-3.49, 6.26, 8.09], [-1.97, 2.45, 8.28], [-1.08, 7.14, 9.08], [-4.1, 3.59, 9.24], [-3.29, 0.89, 9.95], [-1.72, 4.52, 10.06], [-2.57, 2.58, 10.25], [-2.56, 6.35, 10.37], [-5.11, 0.45, 10.63], [-5.09, 4.13, 10.74], [-0.88, 2.24, 10.96], [-4.37, 5.84, 11.04], [-3.54, 3.18, 11.76], [-1.55, 7.0, 11.96], [-0.7, 4.36, 12.67], [-4.22, 0.5, 12.71], [-5.07, 6.08, 12.98], [-5.07, 2.29, 13.06], [-2.53, 3.91, 13.37], [-2.53, 0.12, 13.45], [-3.39, 5.7, 13.72], [-1.83, 1.84, 13.76], [-0.98, 6.65, 14.47], [-4.09, 3.0, 14.67], [-3.23, 0.36, 15.39], [-1.68, 3.95, 15.42], [-2.53, 2.08, 15.7], [-2.53, 5.74, 15.77], [-5.07, 7.36, 16.09], [-5.07, 3.57, 16.16], [-0.85, 1.7, 16.44], [-4.37, 5.29, 16.47], [-3.52, 2.65, 17.19], [-1.55, 6.45, 17.39], [-0.7, 3.81, 18.1], [-4.22, 7.4, 18.14], [-5.07, 5.53, 18.41], [-5.07, 1.74, 18.49], [-2.53, 3.36, 18.8], [-2.53, 7.02, 18.88], [-3.39, 5.15, 19.15], [-1.83, 1.29, 19.19], [-0.99, 6.08, 19.89], [-4.09, 2.44, 20.15], [-3.24, 7.26, 20.82], [-1.64, 3.41, 20.83], [-2.55, 1.52, 21.13], [-2.54, 5.18, 21.17], [-5.08, 6.88, 21.52], [-5.03, 2.95, 21.73], [-0.81, 1.11, 21.75], [-4.32, 4.74, 21.88], [-3.4, 2.13, 22.63], [-1.42, 5.88, 22.73], [-0.67, 3.19, 23.58], [-4.0, 6.92, 23.67], [-4.9, 5.14, 23.73], [-4.8, 0.91, 24.68], [-2.51, 2.77, 24.36], [-2.24, 6.33, 24.24], [-3.3, 4.66, 24.62], [-1.52, 0.58, 24.71], [-0.86, 5.51, 25.32], [-6.65, 0.07, 6.58], [-5.78, 4.83, 7.27], [-9.39, 1.16, 7.27], [-0.25, 6.61, 7.54], [-0.13, 2.86, 7.74], [-7.55, 4.57, 8.13], [-7.76, 0.66, 7.88], [-8.56, 6.26, 8.09], [-7.04, 2.45, 8.28], [-6.15, 7.14, 9.08], [-9.17, 3.59, 9.24], [-8.35, 0.89, 9.95], [-6.78, 4.52, 10.06], [-7.64, 2.58, 10.25], [-7.63, 6.35, 10.37], [-0.04, 0.45, 10.63], [-0.02, 4.13, 10.74], [-5.95, 2.24, 10.96], [-9.44, 5.84, 11.04], [-8.61, 3.18, 11.76], [-6.62, 7.0, 11.96], [-5.77, 4.36, 12.67], [-9.29, 0.5, 12.71], [-10.14, 6.08, 12.98], [-10.14, 2.29, 13.06], [-7.6, 3.91, 13.37], [-7.6, 0.12, 13.45], [-8.46, 5.7, 13.72], [-6.9, 1.84, 13.76], [-6.05, 6.65, 14.47], [-9.16, 3.0, 14.67], [-8.3, 0.36, 15.39], [-6.75, 3.95, 15.42], [-7.6, 2.08, 15.7], [-7.6, 5.74, 15.77], [-10.14, 7.36, 16.09], [-10.14, 3.57, 16.16], [-5.92, 1.7, 16.44], [-9.44, 5.29, 16.47], [-8.59, 2.65, 17.19], [-6.62, 6.45, 17.39], [-5.77, 3.81, 18.1], [-9.29, 7.4, 18.14], [-10.14, 5.53, 18.41], [-10.14, 1.74, 18.49], [-7.6, 3.36, 18.8], [-7.6, 7.02, 18.88], [-8.46, 5.15, 19.15], [-6.9, 1.29, 19.19], [-6.04, 6.11, 19.9], [-9.13, 2.49, 20.09], [-8.29, 7.25, 20.82], [-6.72, 3.4, 20.95], [-7.56, 1.53, 21.1], [-7.51, 5.2, 21.29], [-10.1, 6.72, 21.45], [-10.13, 3.05, 21.56], [-5.92, 1.17, 21.84], [-9.36, 4.72, 21.95], [-8.61, 2.01, 22.59], [-6.51, 5.97, 22.84], [-5.61, 3.31, 23.7], [-9.14, 6.81, 23.87], [-9.87, 4.83, 23.96], [-0.02, 1.13, 23.58], [-7.47, 2.56, 24.07], [-7.35, 6.51, 24.52], [-8.29, 4.27, 24.51], [-6.74, 0.78, 24.56], [-5.84, 5.56, 25.29], [-2.26, 5.85, 45.38], [-0.5, 6.74, 45.12], [-6.03, 3.89, 44.99], [-9.4, 5.17, 44.38], [-6.7, 5.87, 44.75], [-7.26, 2.1, 44.99], [-2.88, 1.99, 42.95], [-3.01, 5.71, 43.37], [-7.88, 1.93, 43.21], [-7.96, 5.79, 43.33], [-4.49, 3.76, 43.62], [-1.37, 0.3, 43.5], [-7.28, 3.86, 43.16], [-8.7, 0.19, 43.51], [-1.83, 3.89, 43.0], [-4.12, 0.19, 43.12], [-6.67, 5.96, 41.8], [-6.67, 1.7, 41.83], [-9.17, 5.66, 41.67], [-9.29, 2.32, 42.0], [-5.63, 3.92, 41.55], [-0.16, 0.17, 41.61], [-5.18, 0.06, 41.29], [-0.52, 4.04, 41.34], [-4.15, 5.42, 41.01], [-4.16, 2.31, 41.03], [-1.64, 6.11, 41.01], [-1.62, 1.74, 41.0], [-7.96, 2.04, 39.55], [-7.95, 5.77, 39.55], [-2.88, 2.04, 39.55], [-2.88, 5.76, 39.55], [-9.36, 3.93, 39.55], [-6.55, 0.15, 39.55], [-2.19, 3.89, 39.55], [-3.57, 0.19, 39.55], [-6.61, 3.89, 39.55], [-9.29, 0.19, 39.55], [-1.61, 5.99, 38.07], [-1.61, 1.77, 38.07], [-4.16, 5.54, 38.07], [-4.15, 2.31, 38.07], [-0.54, 3.9, 37.77], [-5.23, 0.18, 37.78], [-0.16, 0.18, 37.49], [-5.61, 3.9, 37.49], [-9.23, 5.54, 37.2], [-9.22, 2.31, 37.2], [-6.68, 5.99, 37.2], [-6.68, 1.77, 37.2], [-2.89, 2.04, 35.71], [-2.88, 5.77, 35.71], [-7.95, 2.04, 35.72], [-7.95, 5.76, 35.71], [-4.29, 3.93, 35.71], [-1.48, 0.15, 35.71], [-7.26, 3.89, 35.72], [-8.64, 0.19, 35.71], [-1.54, 3.89, 35.71], [-4.22, 0.19, 35.72], [-6.68, 5.99, 34.23], [-6.68, 1.77, 34.23], [-9.23, 5.54, 34.23], [-9.22, 2.31, 34.23], [-5.61, 3.9, 33.93], [-0.16, 0.18, 33.94], [-5.23, 0.18, 33.65], [-0.54, 3.9, 33.66], [-4.16, 5.54, 33.36], [-4.15, 2.31, 33.36], [-1.61, 5.99, 33.36], [-1.61, 1.77, 33.37], [-7.96, 2.06, 31.73], [-7.9, 5.78, 32.17], [-2.91, 2.03, 31.88], [-2.9, 5.76, 31.91], [-9.34, 4.01, 31.85], [-6.59, 0.17, 31.94], [-2.22, 3.89, 31.89], [-3.62, 0.17, 31.86], [-6.58, 3.92, 31.91], [-9.31, 0.12, 31.85], [-1.61, 6.0, 30.41], [-1.6, 1.69, 30.49], [-4.16, 5.46, 30.43], [-4.11, 2.3, 30.33], [-0.61, 3.77, 30.09], [-5.31, 0.23, 30.09], [-0.16, 0.18, 29.83], [-5.66, 3.88, 29.81], [-9.62, 5.36, 28.84], [-9.21, 2.3, 29.56], [-6.89, 5.94, 29.69], [-6.77, 1.91, 29.77], [-3.0, 1.92, 28.03], [-2.86, 5.68, 28.42], [-7.96, 2.01, 27.96], [-8.0, 5.72, 28.16], [-4.38, 4.01, 27.94], [-1.44, 0.13, 27.89], [-7.25, 3.97, 27.85], [-8.58, 0.18, 28.31], [-1.75, 3.72, 28.26], [-4.16, 0.0, 28.28], [-6.34, 1.65, 27.15], [-8.14, 6.23, 26.3], [-9.04, 1.98, 26.42], [-5.49, 3.5, 26.24], [-10.1, 7.45, 26.32], [-3.74, 2.07, 25.76]], "largest_force_eV_per_A": 0.028}, "notes_on_the_results": {"warnings": ["ZnTiO₃'s bare levels, and so the dipole, are those of its partly filled plane, and may be far from a real surface's. So may the line-up, where the crystals hardly bond.", "Gd₃NbO₇'s bare levels, and so the dipole, are those of its partly filled plane, and may be far from a real surface's. So may the line-up, where the crystals hardly bond.", "The joined cell has rearranged, moving an atom of O in Gd₃NbO₇ by 1.3 Å, and another search could end elsewhere.", "The crystals have begun to react or mix, and the values include that. These atoms have lost at least half of their shortest bonds to their own crystal, and are bonded to the other: 1 Zn of ZnTiO₃ (from O to O)."]}, "run_times": ["structure search with the learned potential PET-MAD and D3 (250 atoms): 1,362 s on 16 vCPUs (AMD EPYC).", "r²SCAN+rVV10 potentials and edges of a bulk crystal in our DFT code (10 atoms): 10 s on 16 vCPUs (AMD EPYC).", "HSE06 band edges of a bulk crystal in our DFT code (10 atoms): 10 s on 16 vCPUs (AMD EPYC).", "r²SCAN+rVV10 potentials and edges of a bulk crystal in our DFT code (22 atoms): 8 s on 16 vCPUs (AMD EPYC).", "HSE06 band edges of a bulk crystal in our DFT code (22 atoms): 48 s on 60 vCPUs (AMD EPYC).", "r²SCAN+rVV10 relaxation of a slab in our DFT code, 10 runs (110 to 250 atoms): 509 to 6,177 s each on 16 vCPUs (Intel Xeon).", "r²SCAN+rVV10 single point of a slab in our DFT code, 6 runs (110 to 250 atoms): 234 to 3,807 s each on 16 vCPUs (Intel Xeon).", "r²SCAN+rVV10 relaxation of a slab in our DFT code (140 atoms): 179 s on 16 vCPUs (Intel Xeon).", "r²SCAN+rVV10 single point of a slab in our DFT code (140 atoms): 100 s on 16 vCPUs (Intel Xeon)."]}